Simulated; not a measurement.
{"property": "how strain changes a point defect's energies", "host": "polar orthorhombic HfO2", "formula": "HfO2", "defect": "N on a site of O paired with N on a site of O", "symbol": "N_O–N_O", "method": "Plane-wave PAW DFT, in a supercell of 144 sites with one k-point away from Γ, Gaussian smearing of 0.01 eV and no symmetry, at 0 K and without vibrations, dispersion or spin–orbit coupling. Each charge starts from its own lowest site, structure and spin, which a search of many sites, rebonded shapes and random moves had found in r²SCAN and HSE06, without strain and with an older build. HSE06 relaxed the atoms to 0.005 eV/Å without strain, and to 0.01 at each strain of the series. DD-r²SCAN and r²SCAN each moved the atoms again, without strain. Each method has its own lattice and elastic constants, and its cutoff's middle is 510 eV in HSE06, 570 eV in DD-r²SCAN and 570 eV in r²SCAN. DD-r²SCAN is a dielectric-dependent global hybrid on r²SCAN, whose 21.2% of exact exchange is the inverse of r²SCAN's optical permittivity. Each relaxed cell was searched for lower electronic states, with an open shell's net spin held. A strained one starts from the unstrained structure and magnetic order, so another form may come lower under strain. Dipoles come from the stress less the perfect supercell's, averaged over the defect's own symmetry. Charged formation energies have Kumagai and Oba's correction, with r²SCAN's static permittivity and its slope in the strain. Their dipoles take the band edge's own slope, in place of the program's estimated offset.", "known_error": "Against measurements, and as a share of their mean size, HSE06 missed the volumes of 12 dopants in Si, Ge, GaAs and diamond by 20% on average, the pressure shifts of 16 levels in Si, Ge, GaAs and InP by 19%, and the traceless dipoles of 6 defects in Si and diamond by 26%, with every clear sign right. Most of those levels' shifts are largely the band's own. No other host was checked, and so no oxide or nitride.", "definitions": "Strain and stress are positive in tension. The conventional cell's a lies along x and its b in the plane of x and y, and tensors are listed as xx, yy, zz, yz, xz and xy. The elastic dipole is minus the formation energy's slope in the strain, with the atoms' chemical potentials fixed. The relaxation volume is that energy's slope in the pressure, where 1 Å³ is 6.24 meV/GPa. It's the crystal's change of volume at a fixed number of sites. An atom's listed neighbours are only its nearest, and may leave out bonds that are over about a tenth longer. A charged defect's values depend on where its electrons go, and have the Fermi level tied to the valence band's top unless they name the conduction band. Where a strain splits either edge, dipoles and slopes take its mean, while the series takes the highest valence state and the lowest conduction one. Under biaxial strain the crystal is a film on the named plane with a free face, and under uniaxial stress a bar along the named direction with free sides, both by linear elasticity. The values hold only for the printed form and its copies under the host's symmetry. Any form on an unlike site or along an unlike bond wasn't strained, though it can lie close in energy and have slopes of the other sign.", "notes": ["At the charge +2: Another spin lay close in the search, so the spin is uncertain.", "By the search it can also take the charge -2 and +4, at which it wasn't strained.", "All the methods share a supercell and k-point that needn't have the host's symmetry. Where an unpaired electron has nearly equal orbitals to choose from, that can pick one or turn the dipole.", "In DD-r²SCAN the program doubted the state or energy of the charge +2 (replaced_spins)."], "host_crystal": {"space_group": "Pca2_1", "a_b_c_Å": {"HSE06": [5.245, 5.034, 5.061], "DD-r²SCAN": [5.226, 5.017, 5.043], "r²SCAN": [5.246, 5.03, 5.059]}, "volume_per_atom_Å3": {"HSE06": 11.14, "DD-r²SCAN": 11.02, "r²SCAN": 11.12}, "bulk_modulus_GPa": {"HSE06": 222, "DD-r²SCAN": 235, "r²SCAN": 223}, "elastic_constants_in_HSE06_GPa": {"C11": 384, "C12": 146, "C13": 108, "C22": 425, "C23": 134, "C33": 416, "C44": 100, "C55": 93, "C66": 137}, "band_gap_eV": {"HSE06": 6.09, "DD-r²SCAN": 6.9, "r²SCAN": 4.94}, "gap_under_pressure_meV_per_GPa": {"HSE06": 8.8, "DD-r²SCAN": 11.3, "r²SCAN": 11.1}, "dipole_to_add_per_unit_charge_for_the_conduction_band_in_HSE06_eV": [-0.1, 2.9, 3.4, 0.0, 0.0, 0.0]}, "states": [{"charge": 3, "net_spin_μB": 1, "structure_in_HSE06": {"point_group_within_0.04_Å": "1", "in_words": "One N has 1 N at 1.16 Å and 1 Hf at 2.25 Å, and lies on a site of O, which in the perfect crystal has 3 neighbours at a mean 2.10 Å. One N lies between the sites, with 1 N at 1.16 Å and 2 Hf at 2.21 to 2.23 Å. A site of O, which in the perfect crystal has 4 neighbours at a mean 2.18 Å, is empty, with 3 Hf at 2.26 to 2.49 Å and 1 Hf at 2.81 Å from its middle. The host's other largest moves are Hf by 0.72 Å, O by 0.35 Å and Hf by 0.32 Å. The largest moments, in μB, are 0.40 on N and 0.29 on N.", "nearest_atoms_Å": ["N 0.45 1.11 0.27", "N -0.17 0.16 0.01", "Hf -1.85 0.33 1.43", "Hf 1.13 0.10 -1.80", "Hf 1.41 2.98 1.06", "Hf -1.77 -2.35 -1.56", "Hf 1.36 -2.33 1.12", "O -3.24 1.57 2.60"]}, "Bader_charges_and_volumes_in_HSE06": "N -0.38 e and 10.4 Å³; N -0.39 e and 10.0 Å³; the perfect host's Hf +2.78 e and 9.7 Å³; the perfect host's O -1.39 e and 11.9 Å³", "elastic_dipole_eV": {"HSE06": [20.6, 14.5, 14.5, -1.0, -0.9, 5.8], "DD-r²SCAN": [20.1, 14.0, 14.3, -1.0, -1.4, 5.6], "r²SCAN": [19.5, 14.0, 13.4, -1.1, -1.2, 5.1]}, "relaxation_volume_Å3": {"HSE06": 12.1, "DD-r²SCAN": 11.1, "r²SCAN": 11.3}, "relaxation_volume_with_the_Fermi_level_at_the_conduction_band_Å3": {"HSE06": 16.3, "DD-r²SCAN": 16.5, "r²SCAN": 16.7}, "slopes_of_the_formation_energy": {"meV_per_%_of_biaxial_strain": {"(0 0 1)": {"HSE06": -267, "DD-r²SCAN": -256, "r²SCAN": -255}}, "meV_per_%_of_strain_under_uniaxial_stress": {"[1 0 0]": {"HSE06": -139, "DD-r²SCAN": -133, "r²SCAN": -130}}}}, {"charge": 2, "net_spin_μB": 0, "structure_in_HSE06": {"point_group_within_0.1_Å": "1", "in_words": "One N lies between the sites, with 1 N at 1.24 Å and 2 Hf at 2.10 to 2.21 Å. One N has 1 N at 1.24 Å and 2 Hf at 2.14 to 2.24 Å, and lies 0.65 Å from a site of O, which in the perfect crystal has 3 neighbours at a mean 2.10 Å. A site of O, which in the perfect crystal has 3 neighbours at a mean 2.10 Å, is empty, with 3 Hf at 2.31 to 2.33 Å from its middle. The host's other largest moves are Hf by 0.36 Å.", "nearest_atoms_Å": ["N -0.07 0.00 -0.21", "N 1.07 -0.20 0.22", "Hf -0.20 -1.79 0.88", "Hf -0.38 1.29 -1.98", "Hf 2.58 1.38 0.73", "Hf -2.90 1.28 0.79"]}, "Bader_charges_and_volumes_in_HSE06": "N -0.62 e and 11.1 Å³; N -0.68 e and 11.2 Å³", "elastic_dipole_eV": {"HSE06": [8.1, 10.5, 13.8, -1.6, -5.1, 1.6], "DD-r²SCAN": [7.4, 10.3, 13.0, -2.7, -5.0, 2.0], "r²SCAN": [7.4, 10.2, 12.7, -2.4, -4.9, 1.8]}, "relaxation_volume_Å3": {"HSE06": 7.8, "DD-r²SCAN": 7.0, "r²SCAN": 7.2}, "relaxation_volume_with_the_Fermi_level_at_the_conduction_band_Å3": {"HSE06": 10.6, "DD-r²SCAN": 10.6, "r²SCAN": 10.8}, "slopes_of_the_formation_energy": {"meV_per_%_of_biaxial_strain": {"(0 0 1)": {"HSE06": -105, "DD-r²SCAN": -99, "r²SCAN": -100}}, "meV_per_%_of_strain_under_uniaxial_stress": {"[1 0 0]": {"HSE06": -28, "DD-r²SCAN": -20, "r²SCAN": -21}}}}, {"charge": 1, "net_spin_μB": 1, "structure_in_HSE06": {"point_group_within_0.04_Å": "1", "in_words": "One N has 1 N at 1.36 Å and 2 Hf at 2.05 to 2.16 Å, and lies 0.92 Å from a site of O, which in the perfect crystal has 3 neighbours at a mean 2.10 Å. One N has 1 N at 1.36 Å and 2 Hf at 2.17 to 2.19 Å, and lies 0.46 Å from a site of O, which in the perfect crystal has 3 neighbours at a mean 2.10 Å. The largest moments, in μB, are 0.49 on N and 0.26 on N.", "nearest_atoms_Å": ["N -0.66 0.17 -0.05", "N 0.66 -0.16 0.05", "Hf -0.70 -1.62 0.96", "Hf 1.97 1.39 0.83", "Hf -0.92 1.38 -1.82"]}, "Bader_charges_and_volumes_in_HSE06": "N -0.85 e and 11.9 Å³; N -1.05 e and 11.7 Å³", "elastic_dipole_eV": {"HSE06": [2.9, 9.9, 11.1, -2.7, -3.2, 1.2], "DD-r²SCAN": [2.6, 10.3, 11.5, -3.0, -3.3, 1.5], "r²SCAN": [2.7, 10.1, 11.1, -2.7, -3.3, 1.5]}, "relaxation_volume_Å3": {"HSE06": 5.6, "DD-r²SCAN": 5.5, "r²SCAN": 5.6}, "relaxation_volume_with_the_Fermi_level_at_the_conduction_band_Å3": {"HSE06": 7.0, "DD-r²SCAN": 7.3, "r²SCAN": 7.4}, "slopes_of_the_formation_energy": {"meV_per_%_of_biaxial_strain": {"(0 0 1)": {"HSE06": -63, "DD-r²SCAN": -60, "r²SCAN": -62}}, "meV_per_%_of_strain_under_uniaxial_stress": {"[1 0 0]": {"HSE06": 19, "DD-r²SCAN": 26, "r²SCAN": 22}}}}], "levels": [{"transition": "(+3/+2)", "notes": ["These charges' lowest forms are different centres, on unlike sites, along unlike axes or with their parts exchanged. So this level and its shifts hold only if the defect can move from one to the other."], "above_the_valence_band_eV": {"HSE06": 1.95, "DD-r²SCAN": 2.3, "r²SCAN": 1.22}, "growth_of_its_distance_from_the_valence_band_meV_per_GPa": {"HSE06": -27, "DD-r²SCAN": -26, "r²SCAN": -26}, "growth_of_its_distance_from_the_conduction_band_meV_per_GPa": {"HSE06": 36, "DD-r²SCAN": 37, "r²SCAN": 37}}, {"transition": "(+2/+1)", "above_the_valence_band_eV": {"HSE06": 2.28, "DD-r²SCAN": 2.58, "r²SCAN": 1.46}, "growth_of_its_distance_from_the_valence_band_meV_per_GPa": {"HSE06": -14, "DD-r²SCAN": -9, "r²SCAN": -10}, "growth_of_its_distance_from_the_conduction_band_meV_per_GPa": {"HSE06": 23, "DD-r²SCAN": 21, "r²SCAN": 21}}], "agreement_of_the_methods": "Each of the defect's volumes and slopes has 3 methods. Of the 16 that aren't close to zero, they agree on every sign, and their range is a median 6% of the largest size. They agree on the order of the charges' volumes.", "series_in_HSE06": {"hydrostatic_pressure": {"volume_change_%": [-1.5, 0.0, 1.5], "pressure_GPa": [3.48, 0.0, -3.15], "band_gap_eV": [6.121, 6.085, 6.062], "charge_+3": {"change_in_formation_energy_meV": [239, 0, -261], "the_same_at_the_conduction_band_meV": [346, 0, -331], "mean_distance_from_N_to_its_1_nearest_N_Å": [1.161, 1.16, 1.159]}, "charge_+2": {"change_in_formation_energy_meV": [157, 0, -164], "the_same_at_the_conduction_band_meV": [228, 0, -211], "mean_distance_from_N_to_its_1_nearest_N_Å": [1.237, 1.237, 1.237]}, "charge_+1": {"change_in_formation_energy_meV": [113, 0, -117], "the_same_at_the_conduction_band_meV": [149, 0, -140], "mean_distance_from_N_to_its_1_nearest_N_Å": [1.365, 1.364, 1.364]}, "(+3/+2)_between_different_centres_above_the_valence_band_eV": [1.865, 1.947, 2.044], "(+2/+1)_above_the_valence_band_eV": [2.233, 2.276, 2.324]}, "biaxial_strain_on_(0 0 1)": {"strain_%": [-2.0, -1.0, 0.0, 1.0, 2.0], "stress_GPa": [-10.51, -5.04, 0.0, 4.52, 8.34], "volume_change_per_unit_strain": 1.42, "band_gap_eV": [6.093, 6.098, 6.085, 6.081, 6.102], "rise_of_the_valence_top_beyond_its_mean_slope_meV": [17, -2, 0, -3, -18], "charge_+3": {"change_in_formation_energy_meV": [524, 249, 0, -288, -616], "the_same_at_the_conduction_band_meV": [546, 286, 0, -301, -567], "mean_distance_from_N_to_its_1_nearest_N_Å": [1.163, 1.162, 1.16, 1.158, 1.157]}, "charge_+2": {"change_in_formation_energy_meV": [243, 102, 0, -106, -219], "the_same_at_the_conduction_band_meV": [259, 127, 0, -115, -185], "mean_distance_from_N_to_its_1_nearest_N_Å": [1.237, 1.237, 1.237, 1.237, 1.238]}, "charge_+1": {"change_in_formation_energy_meV": [134, 59, 0, -65, -136], "the_same_at_the_conduction_band_meV": [142, 72, 0, -70, -119], "mean_distance_from_N_to_its_1_nearest_N_Å": [1.365, 1.364, 1.364, 1.364, 1.364]}, "(+3/+2)_between_different_centres_above_the_valence_band_eV": [1.667, 1.8, 1.947, 2.129, 2.345], "(+2/+1)_above_the_valence_band_eV": [2.167, 2.234, 2.276, 2.317, 2.359]}, "uniaxial_stress_along_[1 0 0]": {"strain_%": [-1.0, 0.0, 1.0], "stress_GPa": [-3.36, 0.0, 3.11], "volume_change_per_unit_strain": 0.54, "band_gap_eV": [6.071, 6.085, 6.102], "charge_+3": {"change_in_formation_energy_meV": [135, 0, -142], "the_same_at_the_conduction_band_meV": [92, 0, -93], "mean_distance_from_N_to_its_1_nearest_N_Å": [1.16, 1.16, 1.16]}, "charge_+2": {"change_in_formation_energy_meV": [28, 0, -27], "the_same_at_the_conduction_band_meV": [-1, 0, 6], "mean_distance_from_N_to_its_1_nearest_N_Å": [1.237, 1.237, 1.237]}, "charge_+1": {"change_in_formation_energy_meV": [-21, 0, 17], "the_same_at_the_conduction_band_meV": [-35, 0, 34], "mean_distance_from_N_to_its_1_nearest_N_Å": [1.365, 1.364, 1.364]}, "(+3/+2)_between_different_centres_above_the_valence_band_eV": [1.84, 1.947, 2.062], "(+2/+1)_above_the_valence_band_eV": [2.228, 2.276, 2.321]}}, "run_times": ["HSE06 relaxation and search for lower states of the perfect supercell, in the DFT code (144 atoms): 43 s on one H200.", "HSE06 relaxation and search for lower states, in the DFT code, 3 runs (144 atoms): 43 to 82 s each on one H100.", "HSE06 relaxations and searches for lower states under strain of the perfect supercell, in the DFT code, 3 runs (144 atoms): 71 to 142 s each on one H200.", "HSE06 relaxations and searches for lower states under strain, in the DFT code, 3 runs (144 atoms): 259 to 302 s each on one H100.", "DD-r²SCAN relaxation and search for lower states of the perfect supercell, in the DFT code (144 atoms): 57 s on one H100.", "DD-r²SCAN relaxation and search for lower states, in the DFT code, 3 runs (144 atoms): 55 to 218 s each on one H100.", "r²SCAN relaxation and search for lower states of the perfect supercell, in the DFT code (144 atoms): 171 s on 16 vCPUs (AMD EPYC).", "r²SCAN relaxation and search for lower states, in the DFT code, 3 runs (144 atoms): 415 to 1,218 s each on 16 vCPUs (AMD EPYC, AMD EPYC 9755, Intel Xeon 6975P-C)."]}